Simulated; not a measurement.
{"film": "amorphous In–Ga–Zn oxide (In:Ga:Zn = 5:1:3)", "defect": "an added N₂ molecule", "series": "N₂ molecules in amorphous In–Ga–Zn oxide (In:Ga:Zn = 5:1:3), from site to site", "method": "Plane-wave PAW DFT in our DFT code, at the one k-point (¼, ¼, ¼) and at the film's own fixed lattice. r²SCAN found the structures, with the middle of a smooth cutoff at 330 eV in the searches and then at 540 eV. HSE06, DD-PBE0 and HISS are single points at those structures, at 510 eV. DD-PBE0 has 1/ε∞ = 0.255 of exact exchange, by the film's calculated ε∞, and HISS is a double range-separated hybrid. An even number of electrons was relaxed without spin, and then tested for a lower magnetic state in r²SCAN, but not in the hybrids. \"HSE06, relaxed\" is no single point, but has each structure converged again in HSE06. At each charge DFT relaxed starting structures about the site. Where a first round of those gave a form of the wanted sort, with an even number of electrons, a learned potential proposed more. The lowest form of that sort was taken, which needn't be the lowest in the cell. Where hops were searched, it then settled, step by step, into any lower minimum that it reaches with its charge kept, either over less than 0.2 eV or, if that minimum is no hop away, by a way no higher than its lowest hop. The film wasn't annealed about it. Only whole, neutral N₂ was searched. The first starts lay within about 3.5 Å of the chosen O, and were followed wherever they relaxed to. No dispersion correction was added, which would lower a molecule's energy in the film. Its turning and rattling are treated as harmonic vibrations, which is crude in a wide void. A formation energy counts from the free molecule at rest. The edges are from a 2×2×2 mesh through Γ. Electrons that spread over more than a quarter of the atoms are the band's, and give no value. Atoms' charges and spins, lengths and harmonic wavenumbers are r²SCAN's, the last with all but the defect's own atoms held. A free energy adds the ideal gases, those atoms' modes and an O₂'s spin states, less the chosen O's three modes for each O of the film that those atoms include or replace, and no other change in the film's vibrations or edges. To see whether the glass itself had relaxed, each of r²SCAN's forms was undone and relaxed, which can miss a gain. A form one hop away wasn't, and may include one. It's the end of a hop that was recorded, and others may end lower. In, Ga and Zn count as bonded to O, F or N within 2.65, 2.35 and 2.5 Å, and to Cl within 0.35 more. Two anions are bonded within 2.1 Å, or 2.3 with Cl. A metal's count of O leaves out an added O₂. Its bond to O is broken or made if it passes that length by 0.15 Å on both sides. Coordinates are in Å from the middle of the defect's anions, or from the O that has most of a lone hole, as are a form's distances to the chosen site and to other forms. The film's change leaves out any atom that is added or taken out, with its bonds.", "film's_making": "The film is modelled by 6 cubic, periodic and stoichiometric cells of 168 atoms, with no surface and no hydrogen of their own. A learned potential cooled each from a melt, at 10 K/ps from 1,900 to 700 K, at no pressure. 2 more of this film's cells were dropped for beginning to crystallise. r²SCAN relaxed the cells to zero pressure, though a cube keeps a shear stress of about 1 GPa, and aged them: it put a vacancy (neutral, and +2) or a proton at each O, or a hydride beside each metal atom, relaxed, undid that and relaxed again, and kept any form that was over 0.04 eV lower with no O–O or metal–metal bond. A wider search can still find lower ones. A sputtered or ALD film isn't made so, and its structure may differ.", "known_errors": "At 30 sites of ten such defects in three compositions, r²SCAN's search was repeated with up to twice the starts and other random shakes. Of their 55 forms, 51 kept their energy within 0.05 eV. The other four differed by 0.3 to 0.5 eV (20 to 35% of r²SCAN's mean gap), two each way, so a search can miss a lower form. In cells four times as large, relaxed again in r²SCAN at the lower cutoff and with no new search, 55 formation energies moved by 0.13 eV, and 39 levels by 0.12 (root mean squares; both about 9% of that gap). Those of charged added O, of two holes and of two trapped electrons moved by up to 0.5. At the same structures, 16 r²SCAN levels differed in VASP by 0.04 eV, and 47 formation energies by 0.08 (root mean squares; 3 and 6% of that gap).", "lab_check": "No energy or level of this defect in an amorphous film was compared with a measurement, so those and their trends with composition are unchecked.", "cell": {"atoms": "In40 Ga8 Zn24 O96", "side_Å": 13.02, "film's_density_g/cm³": 6.31}, "site": "cell 4, site 127, an O that was chosen beside its cell's widest void", "cell's_gap_eV": {"r²SCAN": 1.19, "HSE06": 2.26, "DD-PBE0": 3.0, "HISS": 3.17, "HSE06, relaxed": 2.32}, "charges": [{"charge": "0", "starting_structures": "27", "it_is": "an N₂ molecule", "bonds": ["N–N at 1.094 Å"], "its_anions": [{"atom": "N", "its_metals_(and_how_many_O_each_has)": "none", "Bader_charge_e": -0.03}, {"atom": "N", "its_metals_(and_how_many_O_each_has)": "Zn at 2.48 Å (4 O)", "Bader_charge_e": -0.05}], "from_the_chosen_site_Å": 2.53, "film's_change": {"furthest_move": "O by 0.44 Å"}, "atoms_within_3.5_Å_xyz": "N 0.24 0.48 0.10; N -0.24 -0.48 -0.10; O -2.03 1.65 0.66; O 1.94 -1.03 1.67; O 2.27 0.19 -1.82; Zn -0.12 -2.95 -0.21; In 2.77 -1.16 -0.24; O -0.04 2.21 -2.17; O 1.51 -2.52 -1.23; In -0.88 3.05 -0.37; In -2.15 0.40 2.38; Ga -1.15 0.93 -2.95; O -0.44 -0.75 -3.22; O -2.66 0.28 -2.09; Zn 0.56 -1.81 2.88; O -3.08 -1.02 1.19; O -1.77 -2.81 -1.05", "its_own_atoms'_wavenumbers_cm⁻¹": [2383, 238, 189, 149, 133, 116], "formation_energy_eV": {"r²SCAN": 0.7, "HSE06": 1.05, "DD-PBE0": 1.03, "HISS": 0.91, "HSE06, relaxed": 1.04}, "to_add_for_a_free_energy_eV": {"against": "1 bar of N₂", "100 °C": 0.58}}], "note_on_the_runs": "A run of rough relaxations has up to four, with the time of all and the steps of the longest.", "run_times": ["rough r²SCAN relaxations of a search, in our DFT code, 8 runs (168 to 170 atoms): 108 to 2,362 s each on 4 vCPUs (AMD EPYC, Intel Xeon).", "relaxations with a learned potential, and not DFT (170 atoms): 8 s on one shared H100.", "r²SCAN relaxation and single point, in our DFT code (170 atoms): 433 s on 8 vCPUs (Intel Xeon).", "single points in HSE06, DD-PBE0, HISS, with the search for lower states, in our DFT code (170 atoms): 43 s on one H100.", "HSE06 relaxation and single point, in our DFT code (170 atoms): 24 s on one H100.", "r²SCAN force constants by finite differences, in our DFT code, 2 runs (168 to 170 atoms): 496 to 1,404 s each on 8 vCPUs (Intel Xeon).", "the molecule N₂ in each method, with its modes, in our DFT code (2 atoms): 208 s on 8 vCPUs (AMD EPYC 9755).", "rough r²SCAN relaxations of a search, in our DFT code (168 atoms): 12 s on one H200.", "r²SCAN relaxation and single point, in our DFT code (168 atoms): 15 s on one H200.", "single points in HSE06, DD-PBE0, HISS, with the search for lower states, in our DFT code (168 atoms): 44 s on one H200.", "HSE06 relaxation and single point, in our DFT code (168 atoms): 25 s on one H200.", "single points in r²SCAN, HSE06, DD-PBE0, HISS, with the search for lower states, in our DFT code (168 atoms): 146 s on one H200.", "single points in HSE06, with the search for lower states, in our DFT code (168 atoms): 41 s on one H200."]}